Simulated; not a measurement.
{"property": "nucleation of a metal on a surface: a small cluster, flat against heaped", "metal": "Rh", "atoms": 3, "substrate": "bare α-Al₂O₃(0001)", "series": ["Rh clusters on bare α-Al₂O₃(0001), by the number of atoms", "Clusters of 3 atoms on bare α-Al₂O₃(0001), by the metal", "Clusters of 3 Rh atoms, by the substrate"], "slab": "The slab was cut from the bulk crystal, with 4 Al–O₃–Al layers, of which the lowest is held. Its back is bare and relaxed. Its cell has 140 atoms.", "method": "Plane-wave PAW DFT, with a dipole correction, a 2×2 k-mesh and 0.03 eV of Gaussian smearing, from which the energies are extrapolated to none. r²SCAN+rVV10 (cutoff 570 eV) chose the structures. PBEsol (510 eV) and rev-vdW-DF2 (510 eV) relaxed those again wherever they give a value, with no wider search. All are on r²SCAN+rVV10's lattice. In the DFT code each final energy had a search for lower electronic states with collinear spins, which doesn't try every magnetic order. There is no spin–orbit, zero-point or thermal term, and no vibrations were calculated. The free atom is in each method's lowest state, which needn't be the real atom's.", "search": "The learned potentials PET-MAD-S v1.6.0 and PET-OMat-S v1.0.0 (with D3) and a third one relaxed 370 random, grown and altered starts, and any that split or came within 4.3 Å of its periodic image was dropped. r²SCAN+rVV10 at 450 eV on a 1×1 k-mesh shifted off Γ began to relax 18 of their low structures, and went on with 8, of which 3 had the full settings. A potential also chose some of the relaxations' steps, but every structure here ends on DFT's own forces (at most 0.06 eV/Å, or 0.08 in the other relaxed methods).", "definitions": "A cluster is heaped if an atom sits on top of others, or stands over 1.2 Å above one and clearly further from the slab, so an upright one counts. Any other is called flat, and can be tilted, puckered or even three-dimensional. Either may be a saddle. One under which a bond of the slab has parted counts apart, as reacted. Reactions, alloying and defects weren't searched for. But for their difference, the energies are of the lower of flat and heaped, and a positive binding is a gain.", "known_errors": "This method missed our own marks against measurements. In r²SCAN+rVV10, dimers' binding on metals had a median error of 47% (0.09 eV; always guessing the measured median gives 34%), too strong in 6 of 14, with the right sign in 10 of 11 changes over 0.1 eV. Lone atoms' binding, nearly all on metals, had a median error of 26% (0.53 eV; always guessing the measured median gives 15%), too strong in 21 of 26, with the right sign in 48 of 62 changes over 0.1 eV. Whether the flat cluster of six is the lower gave the observed wetting in 50 of 59 pairs, and wrongly said 'wets' in 9 and 'does not wet' in 0, while guessing that metals alone are wetted gets 50. No nitride, silica or passivated face was among these. A search of twice the effort from another seed, on 25 random pairs of this sort, ended over 0.1 eV lower for 8 of 129 structures and as much higher for 1 (by at most 1.2 eV, or 11% of that one's binding against free atoms). It found 6 forms that the first hadn't, and missed 3. With a denser mesh (and a metal one layer thicker) or a wider sheet, the binding per atom of 12 clusters of four against free atoms moved by at most 0.09 eV (2%). Heaped less flat moved by at most 0.11 eV (10% of its mean size), but for one case whose new search missed the lowest heap, by 2.0 eV.", "note": "Its flat form's atoms differ in height by 1.3 Å, so that form isn't a level layer.", "energies_eV": {"heaped less flat, for the whole cluster (positive if flat is lower)": {"r²SCAN+rVV10": 0.34, "PBEsol": 0.04, "rev-vdW-DF2": -0.02}, "binding per atom, against lone adatoms": {"r²SCAN+rVV10": 1.05, "PBEsol": 1.25, "rev-vdW-DF2": 1.09}, "binding of the last atom, against a lone adatom": {"r²SCAN+rVV10": 1.77, "PBEsol": 2.13, "rev-vdW-DF2": 1.87}, "energy per atom over the bulk metal": {"r²SCAN+rVV10": 2.63, "PBEsol": 2.96, "rev-vdW-DF2": 2.72}, "binding per atom, against free atoms": {"r²SCAN+rVV10": 3.16, "PBEsol": 3.72, "rev-vdW-DF2": 3.39}}, "agreement_on_the_sign": {"heaped less flat, for the whole cluster (positive if flat is lower)": "too close to tell, as a value is within 0.05 eV of zero", "binding per atom, against lone adatoms": "all 3 methods agree"}, "structures_in_r²SCAN+rVV10": {"surface_cell_ang": [[12.58, 0.0], [-6.29, 10.89]], "flat": {"shape": "planar", "raised_atoms": 0, "distances_between_neighbours_ang": [2.33, 2.57, 2.58], "each_atom's_nearest_in_the_slab_ang": ["O 2.27, O 2.49", "Al 2.51", "O 2.23, O 2.24, Al 2.49"], "heights_over_the_clean_slab's_highest_atom_but_H_ang": [1.78, 2.87, 1.57], "largest_move_of_a_slab_atom_but_H_ang": 0.6, "bader_charge_e": -0.13, "atoms'_Hirshfeld_moments_muB": [1.9, 1.5, 1.5], "moment_of_the_cell_muB": 5.0, "highest_filled_and_lowest_empty_level_on_the_mesh_from_the_vacuum_eV": [-4.5, -3.85], "binding_within_the_cluster_lifted_off_and_frozen_eV": 5.55, "binding_of_that_frozen_cluster_to_the_slab_eV": 3.93, "distance_to_its_periodic_image_ang": 10.2, "atoms_from_its_middle_ang": ["Rh 0.83 1.08 -0.29", "Rh -1.10 0.34 0.79", "Rh 0.26 -1.42 -0.50"], "nearest_slab_atoms_ang": ["O 1.20 -2.38 -2.28", "O -0.49 -0.41 -2.36", "O 0.34 2.21 -2.20", "O 2.19 0.31 -2.24", "Al 2.46 -1.31 -1.68", "Al -1.96 0.23 -1.56", "O -1.34 -2.79 -2.21", "Al 0.67 0.69 -3.17", "Al -0.21 -1.87 -3.49", "Al 1.58 3.37 -2.67"]}, "heaped": {"shape": "planar", "raised_atoms": 1, "distances_between_neighbours_ang": [2.32, 2.35, 2.48], "each_atom's_nearest_in_the_slab_ang": ["O 2.09", "O 2.23, Al 2.39", "Al 3.83"], "heights_over_the_clean_slab's_highest_atom_but_H_ang": [1.55, 1.99, 3.69], "largest_move_of_a_slab_atom_but_H_ang": 0.4, "bader_charge_e": -0.18, "atoms'_Hirshfeld_moments_muB": [0.9, 0.5, 1.5], "moment_of_the_cell_muB": 3.0, "highest_filled_and_lowest_empty_level_on_the_mesh_from_the_vacuum_eV": [-4.7, -3.8], "binding_within_the_cluster_lifted_off_and_frozen_eV": 5.68, "binding_of_that_frozen_cluster_to_the_slab_eV": 3.47, "distance_to_its_periodic_image_ang": 10.4, "atoms_from_its_middle_ang": ["Rh -0.93 -0.59 -0.86", "Rh 0.99 0.91 -0.42", "Rh -0.07 -0.32 1.28"], "nearest_slab_atoms_ang": ["O -1.11 0.34 -2.72", "O 1.59 1.01 -2.57", "Al 1.87 -0.65 -2.01", "O -1.98 -2.04 -2.49", "O 0.57 -1.64 -2.59", "Al -2.62 0.92 -2.03", "Al -0.80 -1.14 -3.85", "O -0.31 2.94 -2.54", "Al 0.09 1.46 -3.49"]}}, "lone_adatom": {"binding_against_the_free_atom_eV": {"r²SCAN+rVV10": 2.11, "PBEsol": 2.47, "rev-vdW-DF2": 2.3}, "in_r²SCAN+rVV10": {"each_atom's_nearest_in_the_slab_ang": ["O 2.11, Al 2.38, O 2.39"], "heights_over_the_clean_slab's_highest_atom_but_H_ang": [1.67], "largest_move_of_a_slab_atom_but_H_ang": 0.41, "bader_charge_e": -0.06, "atoms'_Hirshfeld_moments_muB": [1.1], "moment_of_the_cell_muB": 1.0, "highest_filled_and_lowest_empty_level_on_the_mesh_from_the_vacuum_eV": [-4.34, -2.83]}}, "free_atom's_unpaired_electrons": {"r²SCAN+rVV10": 3.0, "PBEsol": 3.0, "rev-vdW-DF2": 3.0, "HSE06+D3(BJ)": 3.0}, "bulk_metal_cohesive_energy_eV": {"r²SCAN+rVV10": 5.79, "PBEsol": 6.67, "rev-vdW-DF2": 6.11}, "clean_slab_in_r²SCAN+rVV10": {"band_edges_from_the_vacuum_on_a_3x3_mesh_through_Gamma_eV": [-6.64, -1.28]}, "other_runs": "Those of the lone adatom, the clean slab and the other references are in this pair's record of two atoms, and each smaller cluster's in its own.", "run_times": ["relaxations with a learned potential, and not DFT, 4 runs (143 atoms): 1 to 20 s each on one shared H100.", "search for a cluster's structures on the learned potential PET-MAD-S v1.6.0 (143 atoms): 1,025 s on 8 vCPUs (AMD EPYC).", "search for a cluster's structures on the learned potential PET-OMat-S v1.0.0 (143 atoms): 849 s on 8 vCPUs (AMD EPYC).", "r²SCAN+rVV10 points of a first look at a cluster, in the DFT code, 10 runs (143 atoms): 186 to 337 s each on 8 vCPUs (AMD EPYC, Intel Xeon).", "r²SCAN+rVV10 points of a first look at a cluster (first steps chosen on PET-MAD-S v1.6.0, corrected to them), in the DFT code, 4 runs (143 atoms): 278 to 367 s each on 8 vCPUs (AMD EPYC).", "r²SCAN+rVV10 points of a first look at a cluster (first steps chosen on PET-OMat-S v1.0.0, corrected to them), in the DFT code, 4 runs (143 atoms): 252 to 456 s each on 8 vCPUs (AMD EPYC).", "r²SCAN+rVV10 points that relax a cluster, in the DFT code, 6 runs (143 atoms): 91 to 564 s each on 8 vCPUs (AMD EPYC).", "r²SCAN+rVV10 points that relax a cluster (first steps chosen on PET-OMat-S v1.0.0, corrected to them), in the DFT code, 2 runs (143 atoms): 329 to 335 s each on 8 vCPUs (AMD EPYC).", "r²SCAN+rVV10 points that relax a cluster, with the search for lower states, in the DFT code, 2 runs (143 atoms): 1,545 to 1,585 s each on 16 vCPUs (AMD EPYC).", "r²SCAN+rVV10 points that relax a cluster, with the search for lower states (first steps chosen on PET-OMat-S v1.0.0, corrected to them), in the DFT code (143 atoms): 1,447 s on 16 vCPUs (AMD EPYC).", "PBEsol points that relax a cluster, with the search for lower states, in the DFT code (143 atoms): 981 s on 16 vCPUs (AMD EPYC).", "rev-vdW-DF2 points that relax a cluster, with the search for lower states, in the DFT code (143 atoms): 1,394 s on 16 vCPUs (Intel Xeon).", "r²SCAN+rVV10 single points of a cluster lifted off its slab, with the search for lower states, in the DFT code, 2 runs (3 atoms): 267 to 273 s each on 8 vCPUs (AMD EPYC).", "PBEsol points that relax a cluster, with the search for lower states (first steps chosen on PET-OMat-S v1.0.0, corrected to them), in the DFT code (143 atoms): 690 s on 16 vCPUs (AMD EPYC).", "rev-vdW-DF2 points that relax a cluster, with the search for lower states (first steps chosen on PET-OMat-S v1.0.0, corrected to them), in the DFT code (143 atoms): 536 s on 16 vCPUs (AMD EPYC)."]}